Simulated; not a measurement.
{"material": "Cmce Bi₂TeO₆(010) on Pnma CaMnO₃(010)", "family": "junctions of semiconductors and insulators", "design": {"substrate": "CaMnO3", "film": "Bi2TeO6", "fit": 1}, "method": "One abrupt interface between two stoichiometric slabs in vacuum, at 0 K, with the film strained to the substrate. Indices are on the axes of each space group's standard setting. Each crystal was relaxed beforehand in r²SCAN+rVV10 in VASP. The learned potential PET-MAD ranked its faces and endings, and with D3 chose the arrangement, and but for magnetic metals and some other magnets set the film's thinning and inner displacements and each slab's far face, which DFT holds as they are. r²SCAN+rVV10 in our DFT code (PAW, 480 eV, dipole correction) relaxed up to 6 Å on each side of the interface, and the same atoms of each slab alone, for up to three pairs of endings. The values are those of the pair with the highest work of separation less the cost of its two cuts, which is the potential's less what the bare slabs gain in DFT. Band edges are those of the unstrained bulk crystals in HSE06, plus any spin–orbit shift from r²SCAN in VASP, lined up by the atoms' potentials in each slab's middle, and followed to the interface along any field there.", "check_against_measurements": {"summary": "The valence offsets were compared with published measurements on 103 pairs, whatever face was measured, and the conduction offsets on 40, many of them derived from measured gaps. They were 0.91 and 0.93 eV off (root mean square). Half of the valence offsets were within 0.38 eV, but 19 missed by over 1 eV, and the worst by 3.9 eV. Sorted afterwards, those with a face that is said to be made neutral by a partly filled plane, or with a warning of a field, did no better than predicting no change, and those with a gap of over 6 eV were about 1.2 eV off. The work and the dipole are unchecked. About a fifth of the library was added after this comparison: most of its magnets, ordered alloys and semimetals, every crystal of over 24 atoms, and those with Pr, Nd or a noble gas.", "properties": {"valence offset": {"bar": "missed, with a mean error in a change of 0.92 eV, against a bar of 0.35 and 1.76 for predicting no change", "least_change_taken_as_resolved": "0.95 eV"}, "conduction offset": {"bar": "missed, with a mean error in a change of 0.70 eV, against a bar of 0.35 and 1.42 for predicting no change", "least_change_taken_as_resolved": "0.95 eV"}}}, "known_limit": "Our DFT code often warns that a k-mesh, which is shifted off Γ, lacks the crystal's symmetry. For 107 bulk crystals with that warning, the HSE06 gaps were within 0.1 eV of VASP's. Its effect on the slabs is untested.", "warnings": ["Real CaMnO₃ has another antiferromagnetic order than this one.", "HSE06 can miss a magnet's gap by over 1 eV. It makes those of iron(III)'s and chromium(III)'s oxides too wide, and those of manganese(II)'s compounds too narrow.", "Nothing tests how far the two crystals would react in time, or whether this interface could be grown. Other faces, endings or oxygen contents can give very different values."], "caution": "Some of these results are doubtful; see the notes after them.", "substrate": {"formula": "CaMnO3", "space_group": "Pnma", "lattice_lengths_A": [5.281, 7.41, 5.243], "face": "(010)", "cells_in_the_ending": 1, "outer_planes_before_relaxing": "Mn₂O₂, O₂ at 0.5 Å, Ca₂O₂ at 2.1 Å", "on_the_relaxed_bare_face": "each element's outermost atom lies at a depth of 0.0 Å for O, 0.3 Å for Mn and 2.0 Å for Ca", "space_group_note": "The group is that without the spins. The cell was relaxed in a magnetic order of lower symmetry.", "hse06_gap_eV": 1.91, "r2scan_rvv10_gap_without_spin_orbit_coupling_eV": 1.12, "spin_orbit_coupling_included": false, "bare_ionisation_energy_eV": 8.33, "bare_electron_affinity_eV": 6.42}, "film": {"formula": "Bi2TeO6", "space_group": "Cmce", "lattice_lengths_A": [5.362, 16.491, 5.373], "face": "(010)", "cells_in_the_ending": 1, "outer_planes_before_relaxing": "O₂, Bi₂ at 1.3 Å, O₂ at 2.3 Å (the cut goes through a plane of O₄, and leaves it partly filled, with O₂)", "on_the_relaxed_bare_face": "each element's outermost atom lies at a depth of 0.0 Å for O, 1.0 Å for Bi and 4.1 Å for Te", "note": "The lattice lengths are the unstrained crystal's, and the bare levels the strained film's.", "hse06_gap_eV": 2.97, "r2scan_rvv10_gap_without_spin_orbit_coupling_eV": 2.15, "spin_orbit_coupling_included": true, "bare_ionisation_energy_eV": 7.99, "bare_electron_affinity_eV": 5.03}, "fit": "1 cell of Bi₂TeO₆(010) on 1 of CaMnO₃(010), with [100] along [001], in 27.7 Å² and 114 atoms; the film is strained by −1.7% and −2.2% in the plane and +2.6% along its normal", "values": {"valence_offset_eV": 0.54, "conduction_offset_eV": 1.6, "work_of_separation_J_per_m2": 2.29, "shortest_distance_across_A": 1.83, "interface_dipole_eV": 0.21, "alignment": "staggered (type II), with the lower conduction edge in CaMnO₃ and the higher valence edge in Bi₂TeO₆"}, "standard_errors": {}, "definitions": {"valence_offset_eV": "The film's valence edge less the substrate's.", "conduction_offset_eV": "The film's conduction edge less the substrate's.", "work_of_separation_J_per_m2": "The energy to part the interface into two relaxed slabs, with the film still strained.", "shortest_distance_across_A": "The shortest distance between an atom of the substrate and one of the film.", "interface_dipole_eV": "How far joining raises the film's levels against the substrate's, from where a common vacuum level puts them."}, "search": ["the learned potential PET-MAD, with D3's dispersion, relaxed 32 placings of 2 pairs of endings, and has a work of separation of 2.06 J/m² for this one", "CaMnO₃ ends, before relaxing and in one cell of its face, in Mn₂O₂, O₂ at 0.5 Å, Ca₂O₂ at 2.1 Å", "Bi₂TeO₆ ends, before relaxing and in one cell of its face, in O₂, Bi₂ at 1.3 Å, O₂ at 2.3 Å (the cut goes through a plane of O₄, and leaves it partly filled, with O₂)", "the potential has no spin, and was given Ge in place of Mn"], "other_endings": ["in the same DFT with CaMnO₃ ending in Ca₂O₂, Mn₂O₂ at 1.7 Å, O₂ at 2.1 Å, which ranks 1.33 J/m² behind: valence offset +0.07 eV, conduction offset +1.13 eV, dipole +3.12 eV and work of separation 1.52 J/m², with a bare ionisation energy of 4.95 eV for CaMnO₃ and Bi–O nearest across (its joined cell's furthest atom, of Bi, moved 0.95 Å; less sure, for a field in a slab, next to no gap in the joined cell, states deep in a bare slab's gap and a slab that may have changed form)"], "bonding": "shortest distance across 1.83 Å (O–Mn, the film's atom first); contacts within 1.17 times their covalent radii and 0.7 Å of both atoms' shortest: O–Mn 7.2 per nm² at 1.83–1.88 Å, Bi–O 10.8 per nm² at 2.24–2.44 Å", "magnetism": ["bulk CaMnO₃ is antiferromagnetic, with 2.7 µB on Mn, which came lowest from 4 collinear starts in VASP's r²SCAN before it was relaxed, by 2 meV for each magnetic atom; longer and non-collinear orders weren't tried, and the real crystal's may differ", "in our DFT code's spheres, which differ from VASP's, its magnetic atoms nearest the interface have 2.4 µB on Mn, against 2.4 µB on Mn at the bare face; inside the slab they have 2.4 µB on Mn", "CaMnO₃'s cells are counted as magnetic ones, and its slab's moments needn't cancel", "with spins started as in the bulk, the joined cell has 0.0 µB, and its parts 0.0"], "moments_of_the_structures_atoms_bohr_magnetons": [-0.0, -0.0, -0.04, -0.04, -0.05, -0.05, -2.43, -2.43, -0.03, -0.03, 0.0, 0.0, -0.0, -0.0, 0.04, 0.04, 2.44, 2.44, 0.04, 0.04, -0.0, -0.0, 0.0, 0.0, -0.05, -0.05, -2.44, -2.44, -0.05, -0.05, -0.0, 0.0, 0.0, 0.0, 0.04, 0.05, 2.44, 2.44, 0.05, 0.04, -0.0, 0.0, 0.0, -0.0, -0.05, -0.04, -2.43, -2.42, -0.05, -0.05, -0.0, -0.0, 0.0, 0.01, 0.04, 0.04, 2.44, 2.44, 0.0, -0.01, 0.0, 0.0, -0.0, -0.0, -0.0, -0.0, -0.0, 0.0, 0.0, 0.0, -0.0, 0.0, -0.0, -0.0, 0.0, 0.0, -0.0, 0.0, -0.0, -0.0, 0.0, 0.0, -0.0, -0.0, -0.0, 0.0, 0.0, 0.0, -0.0, -0.0, -0.0, -0.0, 0.0, 0.0, -0.0, -0.0, -0.0, -0.0, 0.0, 0.0, 0.0, 0.0, 0.0, -0.0, 0.0, 0.0, 0.0, 0.0, 0.0, 0.0, 0.01, 0.0, 0.03, 0.01], "structure": {"cell_A": [[5.243, 0.0, 0.0], [0.0, 5.281, 0.0], [0.0, 0.0, 60.48]], "symbols": "Ca Ca O O O O Mn Mn O O Ca Ca O O O O Mn Mn O O Ca Ca O O O O Mn Mn O O Ca Ca O O O O Mn Mn O O Ca Ca O O O O Mn Mn O O Ca Ca O O O O Mn Mn O O O O Bi Bi O O O O Te Te O O O O Bi Bi O O O O Bi Bi O O O O Te Te O O O O Bi Bi O O O O Bi Bi O O O O Te Te O O O O Bi Bi O O", "substrate_atoms": 60, "positions_from_the_learned_potential_A": [[2.57, 5.1, 6.73], [0.06, 2.46, 6.73], [2.39, 2.7, 6.57], [0.23, 0.06, 6.57], [3.72, 1.11, 8.23], [4.14, 3.76, 8.23], [2.63, 2.64, 8.42], [5.24, 5.28, 8.42], [1.52, 4.17, 8.68], [1.1, 1.53, 8.68], [2.59, 0.19, 10.31], [0.03, 2.83, 10.32], [2.96, 2.58, 10.31], [4.91, 5.22, 10.31], [1.1, 1.53, 11.91], [1.52, 4.17, 11.91], [0.0, 0.0, 12.17], [2.62, 2.64, 12.17], [4.14, 3.75, 12.43], [3.72, 1.11, 12.43], [2.66, 5.07, 14.02], [5.2, 2.43, 14.02], [2.27, 2.69, 14.02], [0.35, 0.05, 14.02], [3.72, 1.11, 15.61], [4.14, 3.75, 15.61], [2.62, 2.64, 15.87], [0.0, 0.0, 15.87], [1.52, 4.17, 16.14], [1.1, 1.53, 16.14], [2.58, 0.21, 17.73], [0.04, 2.85, 17.73], [2.97, 2.59, 17.73], [4.89, 5.23, 17.73], [1.1, 1.53, 19.32], [1.52, 4.17, 19.32], [0.0, 0.0, 19.58], [2.62, 2.64, 19.58], [4.14, 3.75, 19.84], [3.72, 1.11, 19.84], [2.66, 5.07, 21.43], [5.2, 2.43, 21.43], [2.27, 2.69, 21.43], [0.35, 0.05, 21.43], [3.75, 1.12, 23.11], [4.11, 3.76, 23.01], [2.61, 2.63, 23.3], [0.01, 5.24, 23.29], [1.49, 4.12, 23.48], [1.13, 1.48, 23.55], [2.59, 0.08, 25.14], [5.22, 2.77, 25.13], [2.92, 2.75, 25.18], [4.97, 5.08, 25.15], [1.13, 1.49, 26.57], [1.57, 4.22, 27.06], [0.06, 0.05, 27.01], [2.59, 2.6, 27.06], [4.12, 3.75, 27.43], [3.64, 0.99, 27.02], [4.86, 3.08, 53.91], [2.24, 4.05, 53.91], [3.95, 4.63, 52.92], [1.34, 2.49, 52.93], [3.46, 2.88, 51.58], [0.84, 4.24, 51.58], [5.2, 1.21, 50.36], [2.58, 0.64, 50.36], [3.62, 2.25, 49.8], [1.0, 4.87, 49.8], [2.04, 3.29, 49.27], [4.66, 3.84, 49.28], [3.7, 1.77, 47.98], [1.06, 0.08, 47.98], [3.61, 4.94, 46.88], [0.99, 2.18, 46.87], [2.3, 0.92, 45.62], [4.92, 0.91, 45.62], [2.32, 3.56, 45.51], [4.92, 3.57, 45.5], [1.01, 4.81, 44.24], [3.62, 2.3, 44.24], [0.91, 2.7, 43.14], [3.55, 4.41, 43.14], [2.55, 1.17, 41.81], [5.17, 0.66, 41.81], [0.99, 2.24, 41.33], [3.61, 4.87, 41.33], [4.67, 3.3, 40.84], [2.06, 3.8, 40.82], [1.08, 1.77, 39.53], [3.68, 0.08, 39.53], [0.99, 4.94, 38.42], [3.61, 2.18, 38.41], [4.93, 0.92, 37.16], [2.3, 0.91, 37.16], [4.94, 3.56, 37.05], [2.3, 3.57, 37.05], [3.63, 4.81, 35.79], [1.0, 2.3, 35.79], [3.53, 2.7, 34.68], [0.93, 4.41, 34.68], [5.21, 1.21, 33.37], [2.57, 0.63, 33.41], [3.6, 2.22, 32.86], [1.0, 4.89, 32.87], [2.01, 3.26, 32.3], [4.68, 3.83, 32.3], [3.76, 1.59, 31.09], [1.2, 0.25, 31.09], [3.05, 5.25, 28.93], [0.54, 2.11, 30.15], [2.4, 2.19, 28.85], [0.01, 0.39, 28.86]], "relaxed_positions_A": [[2.57, 5.1, 6.73], [0.06, 2.46, 6.73], [2.39, 2.7, 6.57], [0.23, 0.06, 6.57], [3.72, 1.11, 8.23], [4.14, 3.76, 8.23], [2.63, 2.64, 8.42], [5.24, 5.28, 8.42], [1.52, 4.17, 8.68], [1.1, 1.53, 8.68], [2.59, 0.19, 10.31], [0.03, 2.83, 10.32], [2.96, 2.58, 10.31], [4.91, 5.22, 10.31], [1.1, 1.53, 11.91], [1.52, 4.17, 11.91], [0.0, 0.0, 12.17], [2.62, 2.64, 12.17], [4.14, 3.75, 12.43], [3.72, 1.11, 12.43], [2.66, 5.07, 14.02], [5.2, 2.43, 14.02], [2.27, 2.69, 14.02], [0.35, 0.05, 14.02], [3.72, 1.11, 15.61], [4.14, 3.75, 15.61], [2.62, 2.64, 15.87], [0.0, 0.0, 15.87], [1.52, 4.17, 16.14], [1.1, 1.53, 16.14], [2.58, 0.21, 17.73], [0.04, 2.85, 17.73], [2.97, 2.59, 17.73], [4.89, 5.23, 17.73], [1.1, 1.53, 19.32], [1.52, 4.17, 19.32], [0.0, 0.0, 19.58], [2.62, 2.64, 19.58], [4.14, 3.75, 19.84], [3.72, 1.11, 19.84], [2.66, 5.07, 21.43], [5.2, 2.43, 21.43], [2.27, 2.69, 21.43], [0.35, 0.05, 21.43], [3.72, 1.1, 23.1], [4.14, 3.74, 23.0], [2.61, 2.63, 23.29], [0.01, 5.25, 23.28], [1.52, 4.15, 23.47], [1.1, 1.51, 23.55], [2.58, 0.1, 25.11], [5.21, 2.78, 25.11], [2.91, 2.75, 25.15], [4.99, 5.08, 25.14], [1.11, 1.51, 26.58], [1.61, 4.26, 27.09], [0.05, 0.05, 26.99], [2.61, 2.58, 27.04], [4.15, 3.74, 27.43], [3.62, 0.98, 26.99], [4.87, 3.1, 53.88], [2.25, 4.08, 53.88], [3.96, 4.65, 52.89], [1.35, 2.52, 52.91], [3.47, 2.91, 51.55], [0.85, 4.26, 51.55], [5.21, 1.23, 50.33], [2.59, 0.66, 50.33], [3.63, 2.27, 49.78], [1.01, 4.9, 49.78], [2.05, 3.31, 49.24], [4.67, 3.86, 49.25], [3.71, 1.79, 47.96], [1.07, 0.1, 47.96], [3.62, 4.97, 46.85], [1.0, 2.21, 46.84], [2.31, 0.94, 45.59], [4.93, 0.93, 45.59], [2.33, 3.58, 45.48], [4.93, 3.59, 45.48], [1.02, 4.84, 44.22], [3.63, 2.32, 44.22], [0.92, 2.73, 43.11], [3.56, 4.43, 43.11], [2.56, 1.2, 41.78], [5.18, 0.69, 41.79], [1.0, 2.27, 41.3], [3.62, 4.9, 41.3], [4.68, 3.32, 40.81], [2.07, 3.83, 40.79], [1.09, 1.79, 39.5], [3.69, 0.1, 39.5], [1.0, 4.97, 38.4], [3.62, 2.21, 38.38], [4.94, 0.94, 37.13], [2.31, 0.93, 37.13], [4.95, 3.58, 37.02], [2.31, 3.59, 37.02], [3.64, 4.84, 35.76], [1.01, 2.32, 35.76], [3.54, 2.73, 34.65], [0.94, 4.43, 34.65], [5.19, 1.21, 33.35], [2.57, 0.67, 33.38], [3.61, 2.25, 32.84], [1.0, 4.91, 32.84], [2.02, 3.29, 32.3], [4.7, 3.84, 32.3], [3.75, 1.62, 31.09], [1.19, 0.27, 31.08], [3.01, 5.19, 28.86], [0.5, 2.1, 30.1], [2.4, 2.18, 28.81], [-0.0, 0.4, 28.83]], "largest_force_eV_per_A": 0.078}, "notes_on_the_results": {"warnings": ["Alone, the slab of CaMnO₃ has states deep in its gap, as a face that isn't fully reconstructed does. Its bare levels, the dipole and the work may therefore be far from a real surface's, and so may the line-up where the crystals hardly bond.", "Bi₂TeO₆'s bare levels, and so the dipole, are those of its partly filled plane, and may be far from a real surface's. So may the line-up, where the crystals hardly bond.", "The joined cell has rearranged, moving an atom of Bi in Bi₂TeO₆ by 1.3 Å, and another search could end elsewhere.", "In the joined cell, through much of the slab of Bi₂TeO₆, some distances between neighbours have changed by about 0.7 Å beyond any strain, so it may no longer have the structure that is named."]}, "run_times": ["structure search with the learned potential PET-MAD and D3 (114 atoms): 423 s on 16 vCPUs (AMD EPYC).", "r²SCAN+rVV10 potentials and edges of a bulk crystal in our DFT code, 2 runs (18 to 20 atoms): 8 to 11 s each on 16 vCPUs (AMD EPYC).", "HSE06 band edges of a bulk crystal in our DFT code, 2 runs (18 to 20 atoms): 26 to 27 s each on 16 vCPUs (AMD EPYC, Intel Xeon).", "r²SCAN+rVV10 relaxation of a slab in our DFT code, 5 runs (54 to 114 atoms): 70 to 1,145 s each on 16 vCPUs (AMD EPYC, Intel Xeon).", "r²SCAN+rVV10 single point of a slab in our DFT code, 5 runs (54 to 114 atoms): 39 to 428 s each on 16 vCPUs (Intel Xeon)."]}